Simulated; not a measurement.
{"material": "Pm-3m ScPt(110) on P-4m2 AlInAs₂(112) [zincblende (110)]", "family": "metals on semiconductors and insulators", "design": {"substrate": "AlInAs2", "film": "ScPt", "fit": 1}, "method": "One abrupt interface between two stoichiometric slabs in vacuum, at 0 K, with the film strained to the substrate. Indices are on the axes of each space group's standard setting. Each crystal was relaxed beforehand in r²SCAN+rVV10 in VASP. The learned potential PET-MAD ranked its faces and endings, and with D3 chose the arrangement, and but for magnetic metals and some other magnets set the film's thinning and inner displacements and each slab's far face, which DFT holds as they are. r²SCAN+rVV10 in our DFT code (PAW, 480 eV, dipole correction) relaxed up to 6 Å on each side of the interface, and the same atoms of each slab alone, for up to three pairs of endings. The values are those of the pair with the highest work of separation less the cost of its two cuts, which is the potential's less what the bare slabs gain in DFT. Band edges are those of the unstrained bulk crystals in HSE06, plus any spin–orbit shift from r²SCAN in VASP, lined up by the atoms' potentials in each slab's middle, and followed to the interface along any field there.", "check_against_measurements": {"summary": "The barriers were compared with published measurements on 249 pairs, whatever face was measured and with a pair's two barriers related by its measured gap, and were 0.45 eV off for electrons and 0.53 for holes (root mean square), with the largest misses on wide gaps. Their differences between two substrates under one metal beat predicting none, though for electrons only narrowly without the gaps of over 5 eV, but those between two metals on one substrate didn't: they were 0.44 eV off against 0.38, though 70% of those measured at 0.2 eV or more had the right sign. The works were compared with those of 62 pairs, mostly from liquid drops on ceramics or glass and then raised by 28% (the median by which the solid metals' calculated surface energies exceed their liquids' measured surface tensions), and were 0.76 J/m² too high on average, most of all on nitrides, SiC and diamond, and their differences were worse than predicting none (1.04 against 0.54 J/m²). The dipole is unchecked. Where two metals' barriers were calculated to differ by 0.65 eV or more, the measured difference was typically a third of that, so a ranking of metals is the calculation's, and may not hold in real contacts. The 25 electron barriers that were calculated at 0.6 eV or less, with 1.5 eV or more for holes, were 0.5 eV too low on average. About a fifth of the library was added after this comparison: most of its magnets, ordered alloys and semimetals, every crystal of over 24 atoms, and those with Pr, Nd or a noble gas. Eleven electron barriers with those metals, seven of them Cr's, were then 0.77 eV off, or 0.43 without Cr on BN, which was 2.2 eV too low. Three more were stopped unfinished.", "properties": {"electron barrier": {"bar": "missed, with an error in a change of substrate of 0.63 eV, against a bar of 0.40 and 1.31 for predicting no change", "least_change_taken_as_resolved": "0.65 eV"}, "hole barrier": {"bar": "missed, with an error in a change of substrate of 0.80 eV, against a bar of 0.40 and 1.71 for predicting no change", "least_change_taken_as_resolved": "0.8 eV"}}, "failed": {"a barrier's change between two metals on one substrate": "an error of 0.44 eV, against a bar of 0.40 and 0.38 for predicting no change", "work of separation": "an error in a change of 1.04 J/m², against a bar of 0.45 and 0.54 for predicting no change"}}, "known_limit": "Against measurements of liquid metals on crystals with a gap, this method's works of separation did worse than predicting no change. They are those of ideal, clean faces, and can be many times the measured ones, above all on diamond, SiC and nitrides.", "warnings": ["AlInAs₂ is a small ordered cell, which stands for a crystal whose mixed atoms are usually disordered. Its gap and band edges may differ from a random one's by a few tenths of an eV.", "Nothing tests how far the two crystals would react in time, or whether this interface could be grown. Other faces, endings or oxygen contents can give very different values."], "substrate": {"formula": "AlInAs2", "space_group": "P-4m2", "lattice_lengths_A": [4.14, 4.14, 5.898], "face": "(112)", "cells_in_the_ending": 1, "outer_planes_before_relaxing": "AlInAs₂, AlInAs₂ at 2.2 Å", "on_the_relaxed_bare_face": "each element's outermost atom lies at a depth of 0.0 Å for As, 0.7 Å for In and 0.8 Å for Al", "hse06_gap_eV": 1.4, "r2scan_rvv10_gap_without_spin_orbit_coupling_eV": 1.22, "spin_orbit_coupling_included": true, "bare_ionisation_energy_eV": 5.35, "bare_electron_affinity_eV": 3.95}, "film": {"formula": "ScPt", "space_group": "Pm-3m", "lattice_lengths_A": [3.282, 3.282, 3.282], "face": "(110)", "cells_in_the_ending": 1, "outer_planes_before_relaxing": "ScPt, ScPt at 2.3 Å", "on_the_relaxed_bare_face": "each element's outermost atom lies at a depth of 0.0 Å for Sc and 0.2 Å for Pt", "note": "The lattice lengths are the unstrained crystal's, and the bare levels the strained film's.", "bare_work_function_eV": 3.71}, "fit": "3 cells of ScPt(110) on 1 of AlInAs₂(112), with [1-11] along [1-10], in 48.7 Å² and 74 atoms; the film is strained by +3.4% and +3.0% in the plane and −2.8% along its normal", "values": {"electron_barrier_eV": 0.31, "hole_barrier_eV": 1.09, "work_of_separation_J_per_m2": 1.87, "shortest_distance_across_A": 2.51, "interface_dipole_eV": -0.56}, "standard_errors": {}, "definitions": {"electron_barrier_eV": "The substrate's conduction edge less the Fermi level.", "hole_barrier_eV": "The Fermi level less the substrate's valence edge.", "work_of_separation_J_per_m2": "The energy to part the interface into two relaxed slabs, with the film still strained.", "shortest_distance_across_A": "The shortest distance between an atom of the substrate and one of the film.", "interface_dipole_eV": "How far joining raises the film's levels against the substrate's, from where a common vacuum level puts them."}, "search": ["the learned potential PET-MAD, with D3's dispersion, relaxed 32 placings, and has a work of separation of 1.92 J/m² for this one", "AlInAs₂ ends, before relaxing and in one cell of its face, in AlInAs₂, AlInAs₂ at 2.2 Å", "ScPt ends, before relaxing and in one cell of its face, in ScPt, ScPt at 2.3 Å", "AlInAs₂'s indices are on its ordered cell's axes, and its (112) is the (110) face of its parent zincblende"], "other_endings": [], "bonding": "shortest distance across 2.51 Å (Pt–Al, the film's atom first); contacts within 1.17 times their covalent radii and 0.7 Å of both atoms' shortest: Pt–Al 2.1 per nm² at 2.51 Å, Pt–As 4.1 per nm² at 2.53–2.92 Å, Pt–In 2.1 per nm² at 2.65 Å, Sc–As 8.2 per nm² at 2.81–3.04 Å, Sc–In 2.1 per nm² at 2.96 Å, Sc–Al 2.1 per nm² at 3.04 Å", "structure": {"cell_A": [[5.855, 0.0, 0.0], [0.0, 8.311, 0.0], [0.0, 0.0, 46.08]], "symbols": "As In Al As As In Al As As In Al As As In Al As As In Al As As In Al As As In Al As As In Al As As In Al As As In Al As As In Al As Sc Pt Sc Pt Sc Pt Sc Pt Sc Pt Sc Pt Sc Pt Sc Pt Sc Pt Sc Pt Sc Pt Sc Pt Sc Pt Sc Pt Sc Pt", "substrate_atoms": 44, "positions_from_the_learned_potential_A": [[4.31, 1.82, 6.93], [5.43, 4.05, 7.69], [5.42, 8.14, 7.73], [4.11, 6.2, 7.1], [1.46, 8.08, 9.25], [2.95, 1.93, 9.2], [2.93, 6.1, 9.26], [1.48, 4.1, 9.44], [4.37, 6.02, 11.29], [5.83, 8.2, 11.43], [5.84, 4.03, 11.42], [4.35, 2.05, 11.46], [1.46, 3.96, 13.39], [2.93, 6.12, 13.48], [2.93, 1.97, 13.48], [1.46, 8.29, 13.56], [4.39, 1.9, 15.46], [5.85, 4.06, 15.55], [0.0, 8.22, 15.55], [4.39, 6.23, 15.64], [1.46, 8.14, 17.54], [2.93, 2.0, 17.63], [2.93, 6.16, 17.63], [1.46, 4.17, 17.72], [4.39, 6.08, 19.62], [0.0, 8.25, 19.71], [5.85, 4.09, 19.71], [4.39, 2.11, 19.8], [1.46, 4.02, 21.7], [2.93, 6.19, 21.79], [2.93, 2.03, 21.79], [1.46, 0.04, 21.87], [4.37, 1.98, 23.81], [0.06, 4.08, 23.89], [5.79, 8.29, 23.79], [4.44, 6.24, 23.93], [1.49, 8.2, 25.69], [2.96, 2.05, 26.02], [2.91, 6.21, 25.82], [1.46, 4.22, 26.15], [4.13, 6.22, 27.93], [0.5, 7.97, 28.04], [5.67, 4.27, 28.05], [4.48, 2.01, 28.23], [4.52, 7.8, 39.15], [1.6, 7.8, 38.95], [0.62, 6.41, 36.92], [5.5, 0.87, 36.95], [4.53, 7.8, 34.69], [1.6, 7.8, 34.69], [0.53, 6.44, 32.51], [5.35, 0.89, 32.45], [4.22, 7.96, 30.12], [1.43, 7.85, 30.5], [0.62, 2.26, 39.15], [3.55, 2.26, 38.95], [2.58, 0.87, 36.92], [1.6, 3.64, 36.95], [0.62, 2.26, 34.69], [3.55, 2.26, 34.69], [2.51, 0.94, 32.51], [1.66, 3.77, 32.39], [0.55, 2.26, 30.24], [3.25, 2.53, 30.36], [2.57, 5.03, 39.15], [5.5, 5.03, 38.95], [4.53, 3.64, 36.92], [3.55, 6.41, 36.95], [2.58, 5.03, 34.69], [5.5, 5.03, 34.69], [4.49, 3.7, 32.47], [3.43, 6.43, 32.28], [2.42, 5.17, 30.0], [5.4, 5.11, 30.41]], "relaxed_positions_A": [[4.31, 1.82, 6.93], [5.43, 4.05, 7.69], [5.42, 8.14, 7.73], [4.11, 6.2, 7.1], [1.46, 8.08, 9.25], [2.95, 1.93, 9.2], [2.93, 6.1, 9.26], [1.48, 4.1, 9.44], [4.37, 6.02, 11.29], [5.83, 8.2, 11.43], [5.84, 4.03, 11.42], [4.35, 2.05, 11.46], [1.46, 3.96, 13.39], [2.93, 6.12, 13.48], [2.93, 1.97, 13.48], [1.46, 8.29, 13.56], [4.39, 1.9, 15.46], [5.85, 4.06, 15.55], [0.0, 8.22, 15.55], [4.39, 6.23, 15.64], [1.46, 8.14, 17.54], [2.93, 2.0, 17.63], [2.93, 6.16, 17.63], [1.46, 4.17, 17.72], [4.39, 6.08, 19.62], [0.0, 8.25, 19.71], [5.85, 4.09, 19.71], [4.39, 2.11, 19.8], [1.46, 4.02, 21.7], [2.93, 6.19, 21.79], [2.93, 2.03, 21.79], [1.46, 0.04, 21.87], [4.36, 1.97, 23.81], [0.05, 4.07, 23.9], [5.8, 8.29, 23.82], [4.43, 6.24, 23.92], [1.49, 8.21, 25.73], [2.96, 2.05, 26.05], [2.91, 6.21, 25.84], [1.45, 4.22, 26.13], [4.13, 6.19, 27.95], [0.44, 7.93, 28.05], [5.69, 4.25, 28.07], [4.48, 2.01, 28.24], [4.57, 7.81, 39.16], [1.64, 7.8, 38.95], [0.67, 6.42, 36.93], [5.55, 0.88, 36.96], [4.57, 7.8, 34.7], [1.64, 7.8, 34.7], [0.56, 6.45, 32.51], [5.41, 0.93, 32.46], [4.21, 7.96, 30.15], [1.48, 7.85, 30.49], [0.66, 2.27, 39.16], [3.59, 2.26, 38.95], [2.62, 0.88, 36.93], [1.64, 3.65, 36.96], [0.67, 2.26, 34.7], [3.6, 2.26, 34.7], [2.55, 0.96, 32.52], [1.64, 3.7, 32.47], [0.57, 2.27, 30.26], [3.22, 2.57, 30.36], [2.62, 5.04, 39.16], [5.54, 5.03, 38.95], [4.57, 3.65, 36.93], [3.59, 6.42, 36.96], [2.62, 5.03, 34.7], [5.55, 5.03, 34.7], [4.51, 3.72, 32.46], [3.45, 6.47, 32.35], [2.42, 5.19, 30.06], [5.37, 5.17, 30.39]], "largest_force_eV_per_A": 0.016}, "run_times": ["structure search with the learned potential PET-MAD and D3 (74 atoms): 198 s on 16 vCPUs (AMD EPYC).", "r²SCAN+rVV10 potentials and edges of a bulk crystal in our DFT code (4 atoms): 4 s on 16 vCPUs (AMD EPYC).", "HSE06 band edges of a bulk crystal in our DFT code (4 atoms): 7 s on 16 vCPUs (AMD EPYC).", "r²SCAN+rVV10 relaxation of a slab in our DFT code, 3 runs (30 to 74 atoms): 20 to 180 s each on 16 vCPUs (Intel Xeon).", "r²SCAN+rVV10 single point of a slab in our DFT code, 3 runs (30 to 74 atoms): 40 to 192 s each on 16 vCPUs (Intel Xeon)."]}